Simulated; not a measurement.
{"material": "I4/mmm ZrAl₃(001) on F-43m BAs(110)", "family": "metals on semiconductors and insulators", "design": {"substrate": "BAs", "film": "ZrAl3", "fit": 1}, "method": "One abrupt interface between two stoichiometric slabs in vacuum, at 0 K, with the film strained to the substrate. Each crystal was relaxed beforehand in r²SCAN+rVV10 in VASP. The learned potential PET-MAD ranked its faces and endings, and with D3 chose the arrangement, and but for a ferromagnet set the film's thinning and inner displacements and each slab's far face, which DFT holds as they are. r²SCAN+rVV10 in our DFT code (PAW, 480 eV, dipole correction) relaxed up to 6 Å on each side of the interface, and the same atoms of each slab alone, for up to three pairs of endings. The values are those of the pair with the highest work of separation less what its two cuts cost in the potential. Band edges are those of the unstrained bulk crystals in HSE06, plus any spin–orbit shift from r²SCAN in VASP, lined up by the atoms' potentials in each slab's middle, and followed to the interface along any field there.", "check_against_measurements": {"summary": "The barriers were compared with published measurements on 249 pairs, whatever face was measured and with a pair's two barriers related by its measured gap, and were 0.45 eV off for electrons and 0.53 for holes (root mean square), with the largest misses on wide gaps. Their differences between two substrates under one metal beat predicting none, though for electrons only narrowly without the gaps of over 5 eV, but those between two metals on one substrate didn't: they were 0.44 eV off against 0.38, though 70% of those measured at 0.2 eV or more had the right sign. The works were compared with those of 62 pairs, mostly from liquid drops on ceramics or glass and then raised by 28% (the median by which the solid metals' calculated surface energies exceed their liquids' measured surface tensions), and were 0.76 J/m² too high on average, most of all on nitrides, SiC and diamond, and their differences were worse than predicting none (1.04 against 0.54 J/m²). The dipole is unchecked. Where two metals' barriers were calculated to differ by 0.65 eV or more, the measured difference was typically a third of that, so a ranking of metals is the calculation's, and may not hold in real contacts. The 25 electron barriers that were calculated at 0.6 eV or less, with 1.5 eV or more for holes, were 0.5 eV too low on average. About a fifth of the library was added after this comparison: most of its magnets, ordered alloys and semimetals, every crystal of over 24 atoms, and those with Pr, Nd or a noble gas. Eleven electron barriers with those metals, seven of them Cr's, were then 0.77 eV off, or 0.43 without Cr on BN, which was 2.2 eV too low. Three more were stopped unfinished.", "properties": {"electron barrier": {"bar": "missed, with an error in a change of substrate of 0.63 eV, against a bar of 0.40 and 1.31 for predicting no change", "least_change_taken_as_resolved": "0.65 eV"}, "hole barrier": {"bar": "missed, with an error in a change of substrate of 0.80 eV, against a bar of 0.40 and 1.71 for predicting no change", "least_change_taken_as_resolved": "0.8 eV"}}, "failed": {"a barrier's change between two metals on one substrate": "an error of 0.44 eV, against a bar of 0.40 and 0.38 for predicting no change", "work of separation": "an error in a change of 1.04 J/m², against a bar of 0.45 and 0.54 for predicting no change"}}, "known_limit": "Against measurements of liquid metals on crystals with a gap, this method's works of separation did worse than predicting no change. They are those of ideal, clean faces, and can be many times the measured ones, above all on diamond, SiC and nitrides. Where a line on other endings gives only their values, their warnings weren't printed. Such an ending may have a field, charge in its bands, next to no gap or rearranged atoms, as about half of those in a test of junctions did. Our DFT code often warns that a k-mesh, which is shifted off Γ, lacks the crystal's symmetry. For 107 bulk crystals with that warning, the HSE06 gaps were within 0.1 eV of VASP's. Its effect on the slabs is untested.", "warnings": ["Nothing tests whether the two crystals would react, or whether this interface could be grown. Other faces, endings or oxygen contents can give very different values."], "caution": "Some of these results are doubtful; see the notes after them.", "substrate": {"formula": "BAs", "space_group": "F-43m", "lattice_lengths_A": [4.78, 4.78, 4.78], "face": "(110)", "cells_in_the_ending": 1, "outer_planes_before_relaxing": "BAs, BAs at 1.7 Å", "hse06_gap_eV": 1.75, "spin_orbit_coupling_included": true, "bare_ionisation_energy_eV": 5.45, "bare_electron_affinity_eV": 3.69}, "film": {"formula": "ZrAl3", "space_group": "I4/mmm", "lattice_lengths_A": [3.994, 3.994, 17.179], "face": "(001)", "cells_in_the_ending": 1, "outer_planes_before_relaxing": "ZrAl, Al₂ at 2.2 Å", "bare_work_function_eV": 4.25}, "fit": "6 cells of ZrAl₃(001) on 6 of BAs(110), with [010] along [1-1-1], in 97.0 Å² and 264 atoms; the film is strained by +3.7% and −2.3% in the plane and −0.1% along its normal", "values": {"electron_barrier_eV": 1.15, "hole_barrier_eV": 0.6, "work_of_separation_J_per_m2": 1.9, "shortest_distance_across_A": 2.34, "interface_dipole_eV": -0.59}, "standard_errors": {"electron_barrier_eV": 0.04, "hole_barrier_eV": 0.04, "interface_dipole_eV": 0.05, "shortest_distance_across_A": 0.1}, "definitions": {"electron_barrier_eV": "The substrate's conduction edge less the Fermi level.", "hole_barrier_eV": "The Fermi level less the substrate's valence edge.", "work_of_separation_J_per_m2": "The energy to part the interface into two relaxed slabs, with the film still strained.", "shortest_distance_across_A": "The shortest distance between an atom of the substrate and one of the film.", "interface_dipole_eV": "How far joining raises the film's levels against the substrate's, from where a common vacuum level puts them.", "standard_errors": "Rough allowances for tied endings, a field in a slab or charge in r²SCAN's bands. They aren't statistical, and leave out the method's own error."}, "search": ["the learned potential PET-MAD, with D3's dispersion, relaxed 32 placings of 2 pairs of endings, and has a work of separation of 2.08 J/m² for this one", "BAs ends, before relaxing and in one cell of its face, in BAs, BAs at 1.7 Å", "ZrAl₃ ends, before relaxing and in one cell of its face, in ZrAl, Al₂ at 2.2 Å"], "other_endings": ["in the same DFT with ZrAl₃ ending in Al₂, ZrAl at 2.2 Å, which ranks 0.02 J/m² behind: electron barrier 1.24 eV, hole barrier 0.52 eV, dipole −0.70 eV and work of separation 1.89 J/m²", "another pair of endings ties with the first, in this ranking or in the potential's alone, so its values could have come first"], "bonding": "shortest distance across 2.34 Å (Zr–B, the film's atom first); contacts within 1.17 times their covalent radii and 0.7 Å of both atoms' shortest: Zr–B 6.2 per nm² at 2.34–2.90 Å, Al–B 3.1 per nm² at 2.36–2.37 Å, Al–As 5.2 per nm² at 2.53–2.76 Å, Zr–As 8.3 per nm² at 2.59–3.26 Å", "structure": {"cell_A": [[6.761, 4.78, 0.0], [-6.761, 9.561, 0.0], [0.0, 0.0, 53.76]], "symbols": "B As B As B As B As B As B As B As B As B As B As B As B As B As B As B As B As B As B As B As B As B As B As B As B As B As B As B As B As B As B As B As B As B As B As B As B As B As B As B As B As B As B As B As B As B As B As B As B As B As B As B As B As B As B As B As B As B As B As B As B As B As B As B As B As B As B As B As B As B As B As B As B As B As B As B As B As B As B As B As B As B As B As B As B As Al Al Al Zr Al Al Zr Al Al Al Al Zr Al Al Zr Al Al Al Al Zr Al Al Zr Al Al Al Al Zr Al Al Zr Al Al Al Al Zr Al Al Zr Al Al Al Al Zr Al Al Zr Al Al Al Al Zr Al Al Zr Al Al Al Al Zr Al Al Zr Al Al Al Al Zr Al Al Zr Al Al Al Al Zr Al Al Zr Al Al Al Al Zr Al Al Zr Al Al Al Al Zr Al Al Zr Al", "substrate_atoms": 168, "positions_from_the_learned_potential_A": [[-1.69, 6.9, 7.89], [-3.38, 5.9, 7.37], [-3.38, 9.56, 9.19], [-1.69, 8.39, 9.21], [-1.69, 7.16, 10.91], [-3.38, 5.97, 10.89], [-3.38, 4.78, 12.59], [-1.69, 8.37, 12.59], [-1.69, 7.17, 14.28], [-3.38, 5.98, 14.28], [-3.38, 4.78, 15.97], [-1.69, 8.37, 15.97], [-1.69, 7.17, 17.66], [-3.38, 5.98, 17.66], [-3.38, 9.56, 19.35], [-1.69, 8.37, 19.35], [-1.69, 7.17, 21.04], [-3.38, 5.98, 21.04], [-3.38, 4.78, 22.73], [-1.69, 8.37, 22.73], [-1.69, 7.17, 24.42], [-3.38, 5.98, 24.42], [3.38, 9.55, 26.1], [-1.7, 8.37, 26.1], [-1.7, 7.16, 27.78], [-3.39, 5.99, 27.79], [-3.39, 4.85, 29.48], [-1.72, 8.32, 29.52], [-1.69, 11.68, 7.89], [-3.38, 10.68, 7.37], [3.38, 4.78, 9.19], [5.07, 3.61, 9.21], [-1.69, 11.94, 10.91], [-3.38, 10.75, 10.89], [-3.38, 9.56, 12.59], [-1.69, 13.15, 12.59], [-1.69, 11.95, 14.28], [-3.38, 10.76, 14.28], [-3.38, 9.56, 15.97], [5.07, 3.59, 15.97], [-1.69, 11.95, 17.66], [-3.38, 10.76, 17.66], [3.38, 4.78, 19.35], [5.07, 3.59, 19.35], [-1.69, 11.95, 21.04], [-3.38, 10.76, 21.04], [-3.38, 9.56, 22.73], [5.07, 3.59, 22.73], [-1.69, 11.95, 24.42], [-3.38, 10.76, 24.42], [-3.39, 9.56, 26.13], [-1.69, 13.15, 26.07], [-1.7, 11.9, 27.7], [-3.39, 10.76, 27.85], [-3.42, 9.58, 29.58], [-1.63, 13.09, 29.33], [1.69, 2.12, 7.89], [-0.0, 1.12, 7.37], [-0.0, 4.78, 9.19], [1.69, 3.61, 9.21], [1.69, 2.38, 10.91], [0.0, 1.19, 10.89], [0.0, 0.0, 12.59], [1.69, 3.59, 12.59], [1.69, 2.39, 14.28], [0.0, 1.2, 14.28], [0.0, 0.0, 15.97], [1.69, 3.59, 15.97], [1.69, 2.39, 17.66], [0.0, 1.2, 17.66], [-0.0, 4.78, 19.35], [1.69, 3.59, 19.35], [1.69, 2.39, 21.04], [0.0, 1.2, 21.04], [0.0, 0.0, 22.73], [1.69, 3.59, 22.73], [1.69, 2.39, 24.42], [-0.0, 1.2, 24.42], [0.0, 0.01, 26.1], [1.7, 3.6, 26.12], [1.7, 2.4, 27.81], [0.02, 1.21, 27.81], [6.74, 4.77, 29.47], [1.71, 3.65, 29.53], [1.69, 6.9, 7.89], [-0.0, 5.9, 7.37], [-0.0, 9.56, 9.19], [1.69, 8.39, 9.21], [1.69, 7.16, 10.91], [0.0, 5.97, 10.89], [0.0, 4.78, 12.59], [1.69, 8.37, 12.59], [1.69, 7.17, 14.28], [0.0, 5.98, 14.28], [0.0, 4.78, 15.97], [1.69, 8.37, 15.97], [1.69, 7.17, 17.66], [0.0, 5.98, 17.66], [0.0, 9.56, 19.35], [1.69, 8.37, 19.35], [1.69, 7.17, 21.04], [0.0, 5.98, 21.04], [0.0, 4.78, 22.73], [1.69, 8.37, 22.73], [1.69, 7.17, 24.42], [-0.0, 5.98, 24.42], [-0.0, 4.78, 26.12], [1.69, 8.36, 26.1], [1.7, 7.12, 27.76], [-0.01, 5.98, 27.84], [-0.01, 4.85, 29.57], [1.73, 8.31, 29.45], [1.69, 11.68, 7.89], [-0.0, 10.68, 7.37], [-0.0, 14.34, 9.19], [-5.07, 8.39, 9.21], [1.69, 11.94, 10.91], [0.0, 10.75, 10.89], [0.0, 9.56, 12.59], [-5.07, 8.37, 12.59], [-5.07, 7.17, 14.28], [0.0, 10.76, 14.28], [0.0, 9.56, 15.97], [-5.07, 8.37, 15.97], [1.69, 11.95, 17.66], [-0.0, 10.76, 17.66], [-0.0, 14.34, 19.35], [-5.07, 8.37, 19.35], [-5.07, 7.17, 21.04], [-0.0, 10.76, 21.04], [0.0, 9.56, 22.73], [-5.07, 8.37, 22.73], [-5.07, 7.17, 24.42], [-0.0, 10.76, 24.42], [0.0, 9.54, 26.08], [-5.08, 8.38, 26.08], [1.67, 11.92, 27.72], [-0.01, 10.73, 27.75], [0.01, 9.59, 29.42], [-5.05, 8.26, 29.44], [5.07, 6.9, 7.89], [3.38, 5.9, 7.37], [3.38, 9.56, 9.19], [-1.69, 3.61, 9.21], [5.07, 7.16, 10.91], [3.38, 5.97, 10.89], [3.38, 4.78, 12.59], [-1.69, 3.59, 12.59], [5.07, 7.17, 14.28], [3.38, 5.98, 14.28], [3.38, 4.78, 15.97], [-1.69, 3.59, 15.97], [5.07, 7.17, 17.66], [3.38, 5.98, 17.66], [3.38, 9.56, 19.35], [-1.69, 3.59, 19.35], [5.07, 7.17, 21.04], [3.38, 5.98, 21.04], [3.38, 4.78, 22.73], [-1.69, 3.59, 22.73], [5.07, 7.17, 24.42], [3.38, 5.98, 24.42], [3.39, 4.77, 26.09], [-1.69, 3.59, 26.07], [5.08, 7.15, 27.71], [3.4, 5.96, 27.78], [3.51, 4.83, 29.5], [-1.75, 3.62, 29.29], [1.84, 10.21, 46.39], [-4.36, 8.21, 46.37], [-2.1, 12.19, 44.28], [0.71, 11.8, 44.19], [-4.36, 8.21, 42.16], [1.84, 10.2, 42.16], [0.72, 11.8, 40.15], [-3.23, 6.62, 40.04], [-4.35, 8.21, 37.91], [1.85, 10.2, 37.88], [0.71, 11.78, 35.81], [-3.23, 6.61, 35.65], [-0.42, 13.39, 33.58], [-0.96, 10.59, 33.7], [-2.15, 12.1, 31.75], [0.65, 11.72, 31.57], [4.1, 7.02, 46.39], [-2.1, 5.02, 46.37], [0.15, 9.01, 44.28], [2.97, 8.61, 44.19], [-2.1, 5.03, 42.16], [4.09, 7.02, 42.16], [2.97, 8.61, 40.15], [-0.97, 3.43, 40.04], [-2.1, 5.02, 37.91], [4.1, 7.02, 37.88], [2.98, 8.61, 35.78], [-0.98, 3.43, 35.63], [1.86, 10.21, 33.6], [1.31, 7.4, 33.63], [0.1, 8.94, 31.65], [3.07, 8.71, 31.62], [-0.41, 13.39, 46.39], [0.15, 1.84, 46.37], [2.4, 5.82, 44.28], [5.22, 5.42, 44.19], [0.15, 1.84, 42.16], [-0.41, 13.39, 42.16], [5.23, 5.42, 40.15], [-5.48, 9.81, 40.04], [0.16, 1.84, 37.91], [-0.41, 13.39, 37.88], [5.23, 5.43, 35.81], [-5.49, 9.78, 35.65], [4.11, 7.01, 33.57], [3.56, 4.3, 33.62], [2.38, 5.89, 31.45], [5.23, 5.43, 31.31], [-1.54, 7.82, 46.39], [-0.97, 10.6, 46.37], [-5.49, 9.8, 44.28], [-2.67, 9.4, 44.19], [-0.98, 10.6, 42.16], [-1.54, 7.81, 42.16], [-2.66, 9.41, 40.15], [0.15, 9.01, 40.04], [-0.97, 10.6, 37.91], [-1.53, 7.81, 37.88], [-2.66, 9.4, 35.83], [0.17, 9.0, 35.63], [-3.79, 10.96, 33.75], [-4.38, 8.16, 33.61], [-5.45, 9.83, 31.6], [-2.7, 9.43, 31.78], [0.72, 4.63, 46.39], [1.28, 7.41, 46.37], [-3.23, 6.62, 44.28], [-0.41, 6.22, 44.19], [1.28, 7.42, 42.16], [0.71, 4.63, 42.16], [-0.41, 6.22, 40.15], [2.41, 5.82, 40.04], [1.28, 7.41, 37.91], [0.72, 4.63, 37.88], [-0.4, 6.22, 35.82], [2.43, 5.84, 35.65], [-1.56, 7.78, 33.65], [-2.09, 5.07, 33.61], [-3.24, 6.65, 31.46], [-0.42, 6.17, 31.51], [-3.79, 11.0, 46.39], [3.53, 4.23, 46.37], [-0.98, 3.43, 44.28], [1.84, 3.03, 44.19], [3.53, 4.23, 42.16], [-3.79, 11.0, 42.16], [1.85, 3.03, 40.15], [-2.1, 12.2, 40.04], [3.54, 4.23, 37.91], [-3.79, 11.0, 37.88], [1.84, 3.04, 35.82], [-2.09, 12.22, 35.65], [0.73, 4.7, 33.67], [0.14, 1.8, 33.68], [-0.86, 3.45, 31.7], [1.88, 3.03, 31.95]], "relaxed_positions_A": [[-1.69, 6.9, 7.89], [-3.38, 5.9, 7.37], [-3.38, 9.56, 9.19], [-1.69, 8.39, 9.21], [-1.69, 7.16, 10.91], [-3.38, 5.97, 10.89], [-3.38, 4.78, 12.59], [-1.69, 8.37, 12.59], [-1.69, 7.17, 14.28], [-3.38, 5.98, 14.28], [-3.38, 4.78, 15.97], [-1.69, 8.37, 15.97], [-1.69, 7.17, 17.66], [-3.38, 5.98, 17.66], [-3.38, 9.56, 19.35], [-1.69, 8.37, 19.35], [-1.69, 7.17, 21.04], [-3.38, 5.98, 21.04], [-3.38, 4.78, 22.73], [-1.69, 8.37, 22.73], [-1.69, 7.17, 24.42], [-3.38, 5.98, 24.42], [3.37, 9.56, 26.11], [-1.7, 8.38, 26.11], [-1.7, 7.18, 27.77], [-3.4, 6.0, 27.79], [-3.4, 4.88, 29.51], [-1.73, 8.33, 29.51], [-1.69, 11.68, 7.89], [-3.38, 10.68, 7.37], [3.38, 4.78, 9.19], [5.07, 3.61, 9.21], [-1.69, 11.94, 10.91], [-3.38, 10.75, 10.89], [-3.38, 9.56, 12.59], [-1.69, 13.15, 12.59], [-1.69, 11.95, 14.28], [-3.38, 10.76, 14.28], [-3.38, 9.56, 15.97], [5.07, 3.59, 15.97], [-1.69, 11.95, 17.66], [-3.38, 10.76, 17.66], [3.38, 4.78, 19.35], [5.07, 3.59, 19.35], [-1.69, 11.95, 21.04], [-3.38, 10.76, 21.04], [-3.38, 9.56, 22.73], [5.07, 3.59, 22.73], [-1.69, 11.95, 24.42], [-3.38, 10.76, 24.42], [-3.4, 9.57, 26.13], [-1.69, 13.15, 26.08], [-1.71, 11.92, 27.7], [-3.4, 10.77, 27.85], [-3.4, 9.61, 29.57], [-1.7, 13.1, 29.36], [1.69, 2.12, 7.89], [-0.0, 1.12, 7.37], [-0.0, 4.78, 9.19], [1.69, 3.61, 9.21], [1.69, 2.38, 10.91], [0.0, 1.19, 10.89], [0.0, 0.0, 12.59], [1.69, 3.59, 12.59], [1.69, 2.39, 14.28], [0.0, 1.2, 14.28], [0.0, 0.0, 15.97], [1.69, 3.59, 15.97], [1.69, 2.39, 17.66], [0.0, 1.2, 17.66], [0.0, 4.78, 19.35], [1.69, 3.59, 19.35], [1.69, 2.39, 21.04], [0.0, 1.2, 21.04], [0.0, 0.0, 22.73], [1.69, 3.59, 22.73], [1.69, 2.39, 24.42], [0.0, 1.2, 24.42], [-0.0, 0.01, 26.12], [1.68, 3.6, 26.12], [1.68, 2.41, 27.82], [0.0, 1.21, 27.84], [6.7, 4.77, 29.5], [1.67, 3.68, 29.52], [1.69, 6.9, 7.89], [-0.0, 5.9, 7.37], [-0.0, 9.56, 9.19], [1.69, 8.39, 9.21], [1.69, 7.16, 10.91], [0.0, 5.97, 10.89], [0.0, 4.78, 12.59], [1.69, 8.37, 12.59], [1.69, 7.17, 14.28], [0.0, 5.98, 14.28], [0.0, 4.78, 15.97], [1.69, 8.37, 15.97], [1.69, 7.17, 17.66], [0.0, 5.98, 17.66], [0.0, 9.56, 19.35], [1.69, 8.37, 19.35], [1.69, 7.17, 21.04], [0.0, 5.98, 21.04], [0.0, 4.78, 22.73], [1.69, 8.37, 22.73], [1.69, 7.17, 24.42], [0.0, 5.98, 24.42], [-0.01, 4.79, 26.13], [1.68, 8.36, 26.1], [1.68, 7.15, 27.77], [-0.03, 5.99, 27.84], [-0.07, 4.83, 29.56], [1.73, 8.36, 29.43], [1.69, 11.68, 7.89], [-0.0, 10.68, 7.37], [-0.0, 14.34, 9.19], [-5.07, 8.39, 9.21], [1.69, 11.94, 10.91], [0.0, 10.75, 10.89], [0.0, 9.56, 12.59], [-5.07, 8.37, 12.59], [-5.07, 7.17, 14.28], [0.0, 10.76, 14.28], [0.0, 9.56, 15.97], [-5.07, 8.37, 15.97], [1.69, 11.95, 17.66], [0.0, 10.76, 17.66], [0.0, 14.34, 19.35], [-5.07, 8.37, 19.35], [-5.07, 7.17, 21.04], [0.0, 10.76, 21.04], [0.0, 9.56, 22.73], [-5.07, 8.37, 22.73], [-5.07, 7.17, 24.42], [0.0, 10.76, 24.42], [-0.0, 9.55, 26.09], [-5.08, 8.38, 26.09], [1.67, 11.94, 27.73], [-0.02, 10.75, 27.78], [-0.01, 9.61, 29.46], [-5.06, 8.29, 29.46], [5.07, 6.9, 7.89], [3.38, 5.9, 7.37], [3.38, 9.56, 9.19], [-1.69, 3.61, 9.21], [5.07, 7.16, 10.91], [3.38, 5.97, 10.89], [3.38, 4.78, 12.59], [-1.69, 3.59, 12.59], [5.07, 7.17, 14.28], [3.38, 5.98, 14.28], [3.38, 4.78, 15.97], [-1.69, 3.59, 15.97], [5.07, 7.17, 17.66], [3.38, 5.98, 17.66], [3.38, 9.56, 19.35], [-1.69, 3.59, 19.35], [5.07, 7.17, 21.04], [3.38, 5.98, 21.04], [3.38, 4.78, 22.73], [-1.69, 3.59, 22.73], [5.07, 7.17, 24.42], [3.38, 5.98, 24.42], [3.37, 4.78, 26.1], [-1.69, 3.59, 26.08], [5.06, 7.16, 27.72], [3.38, 5.98, 27.78], [3.47, 4.85, 29.49], [-1.78, 3.63, 29.31], [1.9, 10.14, 46.44], [-4.3, 8.14, 46.42], [-2.05, 12.13, 44.33], [0.77, 11.73, 44.24], [-4.3, 8.15, 42.21], [1.9, 10.14, 42.21], [0.78, 11.73, 40.2], [-3.17, 6.55, 40.08], [-4.29, 8.15, 37.96], [1.9, 10.14, 37.93], [0.77, 11.72, 35.84], [-3.17, 6.54, 35.67], [-0.36, 13.31, 33.63], [-0.9, 10.51, 33.73], [-2.07, 12.03, 31.78], [0.7, 11.62, 31.58], [4.15, 6.95, 46.44], [-2.04, 4.96, 46.42], [0.21, 8.94, 44.33], [3.02, 8.54, 44.24], [-2.05, 4.96, 42.21], [4.15, 6.95, 42.21], [3.03, 8.54, 40.2], [-0.92, 3.37, 40.08], [-2.04, 4.96, 37.96], [4.16, 6.95, 37.93], [3.03, 8.55, 35.8], [-0.93, 3.37, 35.66], [1.91, 10.13, 33.64], [1.37, 7.36, 33.65], [0.13, 8.86, 31.67], [3.11, 8.64, 31.64], [-0.35, 13.33, 46.44], [0.21, 1.77, 46.42], [2.46, 5.76, 44.33], [5.28, 5.36, 44.24], [0.21, 1.78, 42.21], [-0.36, 13.33, 42.21], [5.28, 5.36, 40.2], [-5.42, 9.74, 40.08], [0.21, 1.77, 37.96], [-0.35, 13.33, 37.93], [5.28, 5.37, 35.86], [-5.45, 9.71, 35.68], [4.17, 6.96, 33.6], [3.62, 4.21, 33.65], [2.46, 5.79, 31.55], [5.28, 5.37, 31.36], [-1.48, 7.75, 46.44], [-0.92, 10.53, 46.42], [-5.43, 9.74, 44.33], [-2.61, 9.34, 44.24], [-0.92, 10.54, 42.21], [-1.48, 7.75, 42.21], [-2.61, 9.34, 40.2], [0.21, 8.94, 40.08], [-0.91, 10.54, 37.96], [-1.48, 7.75, 37.93], [-2.61, 9.33, 35.85], [0.22, 8.93, 35.68], [-3.73, 10.89, 33.79], [-4.33, 8.1, 33.67], [-5.4, 9.73, 31.66], [-2.65, 9.37, 31.81], [0.77, 4.56, 46.44], [1.34, 7.35, 46.42], [-3.17, 6.55, 44.33], [-0.36, 6.15, 44.24], [1.33, 7.35, 42.21], [0.77, 4.56, 42.21], [-0.35, 6.15, 40.2], [2.46, 5.76, 40.08], [1.34, 7.35, 37.96], [0.78, 4.56, 37.93], [-0.34, 6.16, 35.85], [2.49, 5.78, 35.67], [-1.49, 7.7, 33.69], [-2.03, 4.99, 33.62], [-3.19, 6.6, 31.53], [-0.37, 6.12, 31.52], [-3.74, 10.94, 46.44], [3.59, 4.16, 46.42], [-0.92, 3.36, 44.33], [1.9, 2.97, 44.24], [3.59, 4.17, 42.21], [-3.74, 10.94, 42.21], [1.9, 2.97, 40.2], [-2.04, 12.13, 40.08], [3.59, 4.16, 37.96], [-3.73, 10.94, 37.93], [1.89, 2.97, 35.84], [-2.04, 12.15, 35.69], [0.78, 4.63, 33.69], [0.2, 1.74, 33.7], [-0.78, 3.39, 31.69], [1.96, 2.92, 31.92]], "largest_force_eV_per_A": 0.055}, "notes_on_the_results": {"warnings": ["Alone, the slab of BAs has states deep in its gap, as a face that isn't fully reconstructed does. Its bare levels, the dipole and the work may therefore be far from a real surface's."]}, "run_times": ["structure search with the learned potential PET-MAD and D3 (264 atoms): 745 s on 16 vCPUs (AMD EPYC).", "r²SCAN+rVV10 potentials and edges of a bulk crystal in our DFT code (2 atoms): 4 s on 16 vCPUs (AMD EPYC).", "HSE06 band edges of a bulk crystal in our DFT code (2 atoms): 8 s on 16 vCPUs (Intel Xeon).", "r²SCAN+rVV10 relaxation of a slab in our DFT code, 5 runs (96 to 264 atoms): 47 to 567 s each on 16 vCPUs (AMD EPYC, Intel Xeon).", "r²SCAN+rVV10 single point of a slab in our DFT code, 2 runs (264 atoms): 330 to 392 s each on 60 vCPUs (AMD EPYC).", "r²SCAN+rVV10 single point of a slab in our DFT code, 3 runs (96 to 168 atoms): 39 to 441 s each on 16 vCPUs (AMD EPYC, Intel Xeon)."]}